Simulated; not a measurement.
{"property": "cleavage with guests", "host": "Rh", "host_structure": "fcc", "plane": "(1 1 1)", "guest": "Se on Rh sites", "coverage": "4.0 per nm², which is 1 in 4 of the plane's own cells", "series": ["The cleavage of fcc Rh on (1 1 1), with guests on Rh sites, 1 in 4 cells", "The cleavage of fcc Rh on (1 1 1), with Se on Rh sites"], "definition": "The guests lie in an ordered sheet at the cut. The work of separation is the energy to part the crystal at a cut, per unit area, and so is the sum of the two new faces' energies. The rigid one moves the two sides apart with no atom relaxed, and the traction is its slope with the opening. The relaxed work's change for each guest is the guest's energy on the new face less that in the crystal, which is the segregation energy in Rice and Wang's theory of embrittlement. A negative one weakens the crystal. The number of guests is fixed, as in a fast fracture, and every cell is neutral. The relaxed work takes them from their lowest form in the crystal to their lowest on a face, and the rigid one parts the crystal as it has relaxed around them. The rigid values are those of one cut. The cut one layer further along, or one that leaves the guests on the other half, can be weaker. Other defects of the same atoms in the crystal, such as an interstitial guest beside a vacancy, weren't searched, and may be lower. The z axis is the plane's normal, so a slab's upper face is (1 1 1).", "method": "r²SCAN in VASP 6.6.1 (a patched build), on 28 sites that are 15.4 Å thick, in a cell of 5.37 × 5.37 Å at 60°, with about 12.5 Å of vacuum once they're apart. The learned potential PET-MAD ranked the plane's cuts, of which r²SCAN's lowest was taken, and searched the clean faces for a reconstruction in this cell. It then relaxed the guest from the faces' outermost Rh sites, and from each sort of Rh site in the crystal, in 22 relaxations. r²SCAN relaxed the lowest forms, and every value and structure here is DFT's. In the crystal the plane's lattice and the cell's lean were held, and its height relaxed on the coarser mesh, so the traction at no opening isn't quite zero. The guest was given no moment of its own in its relaxations. In the guest's relaxations, the host's own atoms were given moments only on a face whose clean form has some. Proposed forms in which a layer peels off, or a whole dense plane of a clean face slides onto other sites, were left out, since in a metastable crystal they begin another phase. The slab's middle, with 4 of its atoms, was held as in the crystal. The rest was relaxed on 25 k-points, and the energy is on 75 k-points, with Methfessel–Paxton smearing of 0.16 eV and, where its faces differ, a dipole correction. A relaxation had that only if the slab has a gap and its two vacuum levels differ by over 1 eV. The closed cell has the same points in the plane, and its cut was opened by lengthening its third vector, with fewer points along that as it opens, which can move the curve's tail by up to 3% of the work. All values are from plane waves to 600 eV and the PAW datasets Rh_sv_GW and Se_GW. Stresses were corrected for the basis's Pulay stress. Moments, parallel on each face, were tried on any d elements among the atoms that lose bonds. A magnetic state is given if it's over 4 meV lower, so where moments are just setting in, a traction can be too high by a few per cent of the peak. PBEsol, RPBE and r²SCAN+rVV10 repeated the key energies, and the traction at r²SCAN's peak, as single points on its structures, strained to their own lattices, but for r²SCAN+rVV10, which is on r²SCAN's. The other functionals had the starting moments of r²SCAN's magnetic states, and tried no others. Bader's charges are from critic2. Neighbours are listed out to 3.28 Å, or to 1.22 times the nearest one's distance if that is more, and gaps are those on the k-mesh. There is no spin–orbit coupling, zero-point motion or temperature.", "known_errors": "On the cases calculated so far, the main method missed its check against published measurements, most of them taken from abstracts or at second hand: against solutes' measured enthalpies of segregation to elements' surfaces, the sign was right in 63 of 69. The size was off by 85% (0.33 eV) at the median of 30, and typically 1.7 times the measured one, and the order was right in 87% of the pairs whose measurements differ by over 30%. In a few tests, a finer k-mesh, a thicker slab or single points in a second code, our DFT code, moved a guest's change in the relaxed work by about 0.01 eV, or under 1% of its cell's work. A harder search of 9 random cases moved none by over 0.01 eV. Those forms are included, but a face, or a guest on a site, may have a lower one too. The changes in the rigid work and the traction depend far more on the guest's form, and on how it lies to the cut: with N in AlN, two equally low forms give the first as 0.0 and −1.0 eV. ", "doubts": ["Some of these results are doubtful; see the notes after them."], "change_in_the_relaxed_work_eV_per_guest": {"r2SCAN": -2.13, "PBEsol": -1.9, "RPBE": -1.87, "r2SCAN+rVV10": -2.15}, "agreement_on_that_change": "The methods agree on the sign. They span 0.28 eV, or 14% of their mean size.", "change_in_the_relaxed_work_percent": {"r2SCAN": -30.1, "PBEsol": -25.0, "RPBE": -31.8, "r2SCAN+rVV10": -25.9}, "change_in_the_rigid_work_eV_per_guest": {"r2SCAN": -1.73, "PBEsol": -1.67, "RPBE": -1.52, "r2SCAN+rVV10": -1.78}, "change_in_the_peak_traction_percent": {"r2SCAN": -25.4, "PBEsol": -23.0, "RPBE": -25.3, "r2SCAN+rVV10": -24.1}, "agreement_on_the_traction's_change": "The methods agree on the sign. They span 2.4 percentage points, or 10% of their mean size.", "relaxed_work_of_separation_J_per_m2": {"with_guests": {"r2SCAN": 3.18, "PBEsol": 3.68, "RPBE": 2.49, "r2SCAN+rVV10": 3.94}, "clean": {"r2SCAN": 4.54, "PBEsol": 4.91, "RPBE": 3.65, "r2SCAN+rVV10": 5.32}}, "peak_traction_GPa": {"with_guests": {"r2SCAN": 25.8, "PBEsol": 29.1, "RPBE": 22.3, "r2SCAN+rVV10": 28.1}, "clean": {"r2SCAN": 34.5, "PBEsol": 37.8, "RPBE": 29.8, "r2SCAN+rVV10": 37.1}}, "cut": {"bonds_broken_in_the_cell": "12 Rh–Rh of 2.69 Å", "outermost_atoms": "4 Rh on both faces", "gap_between_its_atomic_planes_ang": 2.19}, "perfect_crystal_r2SCAN": {"space_group": "Fm-3m (225)", "conventional_cell_to_which_the_indices_refer": {"a_ang": 3.8}, "atoms": [{"element": "Rh", "neighbours_ang": "12 Rh at 2.687", "bader_charge_e": 0.0}]}, "guest_in_the_crystal_r2SCAN": {"distance_from_the_cut's_middle_ang": 1.12, "neighbours_ang": "1 Rh at 2.472, 2 Rh at 2.535, 2 Rh at 2.569, 2 Rh at 2.754, 2 Rh at 2.868, 1 Rh at 2.902, 2 Rh at 2.931", "bader_charge_e": 0.01, "expansion_along_the_normal_ang": 0.1, "starts_on_the_coarser_mesh": [{"start": "one of the search's", "energy_eV": 0.04, "distance_from_the_cut's_middle_ang": 1.12, "neighbours_ang": "6 Rh at 2.687, 6 Rh at 2.726"}, {"start": "one of the search's", "ended": "as the one given"}], "structure": {"cell_ang": [[5.374, 0.0, 0.0], [2.687, 4.654, 0.0], [-2.687, -1.551, 15.455]], "atoms_ang": ["Rh 1.346 0.748 1.100", "Rh 2.688 1.525 3.316", "Rh 4.036 2.308 5.522", "Rh 5.382 3.086 7.720", "Rh 6.720 3.858 9.881", "Rh 8.040 4.619 12.088", "Rh 2.674 3.070 1.132", "Rh 4.034 3.851 3.318", "Rh 5.381 4.636 5.514", "Rh 6.724 5.416 7.714", "Rh 8.062 6.184 9.918", "Rh 9.403 6.952 12.112", "Rh 10.808 7.832 14.344", "Rh 4.036 0.726 1.145", "Rh 5.379 1.527 3.315", "Rh 6.724 2.312 5.513", "Rh 8.067 3.085 7.719", "Rh 9.406 3.852 9.917", "Rh 10.751 4.613 12.101", "Rh 12.092 5.413 14.330", "Rh 5.374 3.072 1.121", "Rh 6.724 3.856 3.352", "Rh 8.071 4.638 5.519", "Rh 9.410 5.411 7.711", "Rh 10.748 6.181 9.915", "Rh 12.092 6.956 12.133", "Rh 13.445 7.734 14.359", "Se 9.572 5.691 14.344"]}}, "guest_on_a_face_r2SCAN": {"face": "upper", "height_over_the_host's_outermost_atom_ang": 0.77, "neighbours_ang": "3 Rh at 2.407, 3 Rh at 3.190", "bader_charge_e": -0.15, "work_function_eV": {"upper_face": 4.94, "lower_face": 5.14}, "starts_on_the_coarser_mesh": [{"start": "one of the search's", "ended": "as the one given"}], "structure": {"cell_ang": [[5.374, 0.0, 0.0], [2.687, 4.654, 0.0], [0.0, 0.0, 25.7]], "atoms_ang": ["Rh 1.344 0.776 6.294", "Rh 2.688 1.552 8.439", "Rh 4.031 2.328 10.620", "Rh 5.375 3.103 12.832", "Rh 6.718 3.879 15.010", "Rh 8.073 4.643 17.183", "Rh 2.687 3.102 6.297", "Rh 4.031 3.879 8.439", "Rh 5.374 4.657 10.620", "Rh 6.718 5.431 12.832", "Rh 8.061 6.214 15.034", "Rh 9.390 6.978 17.183", "Rh 10.545 7.405 19.417", "Rh 4.033 0.776 6.297", "Rh 5.375 1.552 8.439", "Rh 6.717 2.326 10.620", "Rh 8.062 3.103 12.832", "Rh 9.399 3.875 15.034", "Rh 10.754 4.670 17.183", "Rh 12.500 5.430 19.417", "Rh 5.374 3.105 6.297", "Rh 6.718 3.879 8.443", "Rh 8.064 4.655 10.620", "Rh 9.406 5.431 12.832", "Rh 10.756 6.203 15.034", "Rh 12.093 6.982 17.273", "Rh 13.233 8.111 19.417", "Se 9.406 5.431 20.191"]}}, "clean_slab_r2SCAN": {"work_function_eV": 5.12, "largest_move_from_the_crystal's_sites_ang": 0.05}, "rigid_opening_with_guests_r2SCAN": {"columns": ["opening_ang", "energy_J_per_m2", "traction_GPa", "largest_moment_muB"], "rows": ["0 | 0.0 | 0.2 | –", "0.25 | 0.328 | 21.9 | –", "0.45 | 0.818 | 25.8 | –", "0.65 | 1.324 | 24.3 | –", "0.9 | 1.881 | 20.2 | –", "1.4 | 2.66 | 11.5 | –", "2.2 | 3.223 | 3.89 | 0.44", "apart | 3.489 | – | 0.46"]}, "rigid_opening_clean_r2SCAN": {"columns": ["opening_ang", "energy_J_per_m2", "traction_GPa"], "rows": ["0 | 0.0 | 0.17", "0.25 | 0.437 | 29.2", "0.45 | 1.093 | 34.5", "0.65 | 1.77 | 32.6", "0.9 | 2.513 | 26.8", "1.4 | 3.545 | 15.1", "2.2 | 4.276 | 4.88", "apart | 4.594 | –"]}, "notes_on_the_results": {"doubts": ["From either of two starts, a single point for PBEsol's value kept under half the moments of the state that it repeats, so it may be another magnetic state's.", "From either of two starts, a single point for RPBE's value kept under half the moments of the state that it repeats, so it may be another magnetic state's.", "r²SCAN gave the host's atoms at the faces moments of up to 0.46 μB, though the crystal isn't a magnet. It tends to overstate metals' magnetism."]}, "run_times": ["r²SCAN relaxation of the crystal, in VASP (1 atoms): 168 s on 16 vCPUs (AMD EPYC).", "a search of cuts and their faces on the learned potential PET-MAD (7 atoms): 60 s on 16 vCPUs (Intel Xeon).", "r²SCAN relaxation of a slab, in VASP (7 atoms): 399 s on 16 vCPUs (AMD EPYC).", "r²SCAN trial of moments, in VASP (7 atoms): 632 s on 16 vCPUs (AMD EPYC).", "r²SCAN relaxation of a slab, from a shake, in VASP (7 atoms): 745 s on 16 vCPUs (AMD EPYC).", "a search of faces in a wider cell on the learned potential PET-MAD (28 atoms): 215 s on 16 vCPUs (AMD EPYC).", "r²SCAN relaxation of a slab, in VASP, 2 runs (28 atoms): 482 to 2,253 s each on 32 vCPUs (AMD EPYC).", "r²SCAN trial of moments, in VASP (28 atoms): 1,344 s on 32 vCPUs (AMD EPYC).", "r²SCAN relaxation of a slab, from a shake, in VASP (28 atoms): 6,677 s on 32 vCPUs (AMD EPYC).", "a search of a guest's sites on the learned potential PET-MAD (28 atoms): 89 s on 16 vCPUs (Intel Xeon).", "r²SCAN single point of the closed cell, in VASP, 3 runs (28 atoms): 384 to 1,649 s each on 32 vCPUs (AMD EPYC, Intel Xeon).", "r²SCAN single point of a slab, in VASP, 4 runs (28 atoms): 1,616 to 22,445 s each on 32 vCPUs (AMD EPYC, Intel Xeon).", "r²SCAN single point of a partly opened cut, in VASP, 12 runs (28 atoms): 842 to 31,211 s each on 32 vCPUs (AMD EPYC, Intel Xeon).", "PBEsol relaxation of the crystal, in VASP (1 atoms): 27 s on 16 vCPUs (AMD EPYC).", "PBEsol single point of the closed cell, in VASP, 2 runs (28 atoms): 501 to 1,210 s each on 32 vCPUs (AMD EPYC).", "PBEsol single point of a slab, in VASP, 5 runs (28 atoms): 475 to 6,948 s each on 32 vCPUs (AMD EPYC, Intel Xeon).", "PBEsol single point of a partly opened cut, in VASP, 2 runs (28 atoms): 564 to 4,286 s each on 32 vCPUs (AMD EPYC).", "RPBE relaxation of the crystal, in VASP (1 atoms): 35 s on 16 vCPUs (AMD EPYC).", "RPBE single point of the closed cell, in VASP, 2 runs (28 atoms): 401 to 829 s each on 32 vCPUs (AMD EPYC, Intel Xeon).", "RPBE single point of a slab, in VASP, 5 runs (28 atoms): 646 to 8,778 s each on 32 vCPUs (AMD EPYC, Intel Xeon).", "RPBE single point of a partly opened cut, in VASP, 2 runs (28 atoms): 758 to 4,001 s each on 32 vCPUs (AMD EPYC).", "r²SCAN+rVV10 single point of the closed cell, in VASP, 2 runs (28 atoms): 573 to 2,076 s each on 32 vCPUs (AMD EPYC).", "r²SCAN+rVV10 single point of a slab, in VASP, 4 runs (28 atoms): 882 to 9,934 s each on 32 vCPUs (AMD EPYC, Intel Xeon).", "r²SCAN+rVV10 single point of a partly opened cut, in VASP, 2 runs (28 atoms): 1,178 to 5,479 s each on 32 vCPUs (AMD EPYC).", "r²SCAN relaxation of the crystal with its guest, in VASP, 2 runs (28 atoms): 1,434 to 5,788 s each on 32 vCPUs (AMD EPYC)."]}